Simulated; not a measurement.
{"formula": "Gd2WO6", "space_group": "P2/c", "property": "band gap", "method": {"name": "HSE06, without phonons or spin–orbit coupling, but for the values that name the coupling", "program": "dft"}, "notes": ["That is with the moments along c, and is only an estimate, since a magnet's band edges may be other states in the two methods.", "Coordinates of k are in the reciprocal axes of the conventional cell.", "The remaining notes are on the crystal's structure and ground state.", "r²SCAN can choose the wrong magnetic order, or give one to a crystal that really has none."], "caution": "The crystal's structure or ground state is in some doubt; see the notes after the results.", "structure": {"cell": {"a": 7.702, "b": 5.405, "c": 11.492, "beta": 104.12}, "sites": [["Gd", "2e", 0, 0.1825, 0.25], ["Gd", "2f", 0.5, 0.2363, 0.25], ["Gd", "4g", 0.2991, 0.3085, 0.9229], ["W", "4g", 0.2208, 0.248, 0.6128], ["O", "4g", 0.0069, 0.1414, 0.889], ["O", "4g", 0.1362, 0.3483, 0.4544], ["O", "4g", 0.2092, 0.4909, 0.2266], ["O", "4g", 0.2826, 0.0378, 0.7691], ["O", "4g", 0.3527, 0.0142, 0.0703], ["O", "4g", 0.4354, 0.4624, 0.6038]], "relaxed_in": "r²SCAN", "starting_structure": "a guess, made by putting other elements into another crystal's structure, and relaxing or resizing it with learned potentials"}, "values": {"band_gap_eV": 4.74, "gap_type": "indirect", "valence_top_at": "zone-boundary point k = (0.5, 0, 0)", "conduction_bottom_at": "zone-boundary point k = (0.5, 0, −0.5)", "least_direct_gap_eV": 4.78, "least_direct_gap_at": "zone-boundary point k = (0.5, 0, −0.5)", "band_gap_with_spin_orbit_eV": 4.68}, "ground_state": {"method": "r²SCAN", "program": "dft", "energy_above_hull_meV_per_atom": 0, "band_gap_eV": 3.52, "band_gap_with_spin_orbit_eV": 3.46, "magnetic_order": "antiferromagnetic", "kind_of_order_is_decided_in_this_method": false}, "notes_on_the_results": {"notes": ["At their nearest, the two edges' k-points lie 0.28 Å⁻¹ apart.", "The gap with spin–orbit coupling is HSE06's, less the 0.06 eV that the coupling takes from the gap in r²SCAN on this structure.", "The remaining notes are on the crystal's structure and ground state.", "The magnetic order is undecided, since the lowest states are too close to rank with confidence."], "on_the_method": {"known_error": "In our tests on 35 oxides of early transition metals to which it gave over 4 eV, HSE06's gap was always wider than the measured one, mostly an edge of absorption, by 1.0 eV on average."}}, "run_times": {"this_property": ["HSE06 single point with band energies (36 atoms, 12 k-points, bands at 8 k-points, spin-polarised): 3.0 min on 16 vCPUs (AMD EPYC)."]}}